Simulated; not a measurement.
{"formula": "Ag(AsF6)F", "space_group": "Imma", "property": "magnetic ground state among collinear orders", "method": {"name": "r²SCAN", "program": "dft", "known_error": "On insulators without a U in our tests, it told rightly whether a magnet has a net moment or is an antiferromagnet in 124 of 135, missed measured ordered moments by 0.4 μB on average, and gave an order to 9 of 22 that really have none. Its competing phases and elements may have used one too. Put on one zero, their energies agreed within 0.13 meV per atom in nine of ten, but about one magnetic run in fifty ended in another state."}, "notes": ["The moments are spins alone, and a site's is that within a sphere whose radius is about 0.4 of its atom's shortest bond."], "caution": "Some of these results are doubtful; see the notes after them.", "values": {"magnetic_order": "antiferromagnetic", "kind_of_order_is_decided_in_this_method": true, "net_moment_μB_per_formula_unit": 0.0, "site_moments_μB": {"Ag": [0.47, -0.47]}, "list_of_orders": [{"order": "the ground state's order (spins opposed in all of the Ag–Ag pairs at 3.78 Å, all at 6.48 Å and none at 6.53 Å)", "energy_meV_per_magnetic_atom": -91}, {"order": "spins opposed in all of the Ag–Ag pairs at 3.78 Å, half at 6.48 Å and all at 6.53 Å", "energy_meV_per_magnetic_atom": -91}, {"order": "spins opposed in all of the Ag–Ag pairs at 3.78 Å, none at 6.48 Å and none at 6.53 Å", "energy_meV_per_magnetic_atom": -91}, {"order": "no moments", "energy_meV_per_magnetic_atom": 0}]}, "structure": {"cell": {"a": 7.554, "b": 11.202, "c": 6.528}, "sites": [["Ag", "4c", 0.25, 0.25, 0.25], ["As", "4a", 0, 0, 0], ["F", "4e", 0, 0.25, 0.3576], ["F", "8h", 0, 0.0011, 0.262], ["F", "16j", 0.1646, 0.1112, 0.9983]], "relaxed_in": "r²SCAN", "starting_structure": "a guess, made by putting other elements into another crystal's structure, and relaxing or resizing it with learned potentials"}, "ground_state": {"method": "r²SCAN", "program": "dft", "energy_above_hull_meV_per_atom": 0}, "notes_on_the_results": {"notes": ["By their coarse meshes of k-points, the list's energies can be several meV off.", "Spins are opposed in all of the Ag–Ag pairs at 3.78 Å. The spins form alternating (110) layers, 3.1 Å apart.", "This is the lowest state found from 15 collinear starts. The list's distances and energies, per Ag, are from rougher runs with fewer k-points, on one structure close to the final one. With the two compared states relaxed and with the full k-points, this state lies 67 meV per Ag below parallel spins. In the list, the state at 0 is a metal.", "Without a U, the gap in r²SCAN of a compound with moments on an open d shell can be several times too narrow."]}}